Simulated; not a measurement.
{"material": "P-3m1 CaZn₂As₂(0001) on R-3m CdCN₂(01-12)", "family": "junctions of semiconductors and insulators", "design": {"substrate": "CdCN2", "film": "CaZn2As2", "fit": 1}, "method": "One abrupt interface between two stoichiometric slabs in vacuum, at 0 K, with the film strained to the substrate. Indices are on the axes of each space group's standard setting. Each crystal was relaxed beforehand in r²SCAN+rVV10 in VASP. The learned potential PET-MAD ranked its faces and endings, and with D3 chose the arrangement, and but for magnetic metals and some other magnets set the film's thinning and inner displacements and each slab's far face, which DFT holds as they are. r²SCAN+rVV10 in our DFT code (PAW, 480 eV, dipole correction) relaxed up to 6 Å on each side of the interface, and the same atoms of each slab alone, for up to three pairs of endings. The values are those of the pair with the highest work of separation less the cost of its two cuts, which is the potential's less what the bare slabs gain in DFT. Band edges are those of the unstrained bulk crystals in HSE06, plus any spin–orbit shift from r²SCAN in VASP, lined up by the atoms' potentials in each slab's middle, and followed to the interface along any field there.", "check_against_measurements": {"summary": "The valence offsets were compared with published measurements on 103 pairs, whatever face was measured, and the conduction offsets on 40, many of them derived from measured gaps. They were 0.91 and 0.93 eV off (root mean square). Half of the valence offsets were within 0.38 eV, but 19 missed by over 1 eV, and the worst by 3.9 eV. Sorted afterwards, those with a face that is said to be made neutral by a partly filled plane, or with a warning of a field, did no better than predicting no change, and those with a gap of over 6 eV were about 1.2 eV off. The work and the dipole are unchecked. About a fifth of the library was added after this comparison: most of its magnets, ordered alloys and semimetals, every crystal of over 24 atoms, and those with Pr, Nd or a noble gas.", "properties": {"valence offset": {"bar": "missed, with a mean error in a change of 0.92 eV, against a bar of 0.35 and 1.76 for predicting no change", "least_change_taken_as_resolved": "0.95 eV"}, "conduction offset": {"bar": "missed, with a mean error in a change of 0.70 eV, against a bar of 0.35 and 1.42 for predicting no change", "least_change_taken_as_resolved": "0.95 eV"}}}, "known_limit": "Our DFT code often warns that a k-mesh, which is shifted off Γ, lacks the crystal's symmetry. For 107 bulk crystals with that warning, the HSE06 gaps were within 0.1 eV of VASP's. Its effect on the slabs is untested.", "warnings": ["Nothing tests how far the two crystals would react in time, or whether this interface could be grown. Other faces, endings or oxygen contents can give very different values."], "substrate": {"formula": "CdCN2", "space_group": "R-3m", "lattice_lengths_A": [3.533, 3.533, 14.586], "face": "(01-12)", "cells_in_the_ending": 1, "outer_planes_before_relaxing": "N, CdC at 0.5 Å, N at 1.0 Å, N at 2.8 Å", "on_the_relaxed_bare_face": "each element's outermost atom lies at a depth of 0.0 Å for N, 0.3 Å for C and 0.4 Å for Cd", "hse06_gap_eV": 3.6, "r2scan_rvv10_gap_without_spin_orbit_coupling_eV": 2.73, "spin_orbit_coupling_included": true, "bare_ionisation_energy_eV": 5.7, "bare_electron_affinity_eV": 2.11}, "film": {"formula": "CaZn2As2", "space_group": "P-3m1", "lattice_lengths_A": [4.134, 4.134, 6.963], "face": "(0001)", "cells_in_the_ending": 1, "outer_planes_before_relaxing": "Zn, As at 0.8 Å, Ca at 2.6 Å", "on_the_relaxed_bare_face": "each element's outermost atom lies at a depth of 0.0 Å for Zn, 0.4 Å for As and 2.3 Å for Ca", "note": "The lattice lengths are the unstrained crystal's, and the bare levels the strained film's.", "hse06_gap_eV": 1.21, "r2scan_rvv10_gap_without_spin_orbit_coupling_eV": 0.89, "spin_orbit_coupling_included": true, "bare_ionisation_energy_eV": 4.58, "bare_electron_affinity_eV": 3.37}, "fit": "5 cells of CaZn₂As₂(0001) on 4 of CdCN₂(01-12), with [1-100] along [2-1-10], in 74.5 Å² and 212 atoms; the film is strained by +2.0% and −1.3% in the plane and −0.1% along its normal", "values": {"valence_offset_eV": 1.95, "conduction_offset_eV": -0.44, "work_of_separation_J_per_m2": 0.79, "shortest_distance_across_A": 2.1, "interface_dipole_eV": 0.83, "alignment": "straddling (type I), with the lower conduction edge in CaZn₂As₂ and the higher valence edge in CaZn₂As₂"}, "standard_errors": {}, "definitions": {"valence_offset_eV": "The film's valence edge less the substrate's.", "conduction_offset_eV": "The film's conduction edge less the substrate's.", "work_of_separation_J_per_m2": "The energy to part the interface into two relaxed slabs, with the film still strained.", "shortest_distance_across_A": "The shortest distance between an atom of the substrate and one of the film.", "interface_dipole_eV": "How far joining raises the film's levels against the substrate's, from where a common vacuum level puts them."}, "search": ["the learned potential PET-MAD, with D3's dispersion, relaxed 32 placings, and has a work of separation of 0.76 J/m² for this one", "CdCN₂ ends, before relaxing and in one cell of its face, in N, CdC at 0.5 Å, N at 1.0 Å, N at 2.8 Å", "CaZn₂As₂ ends, before relaxing and in one cell of its face, in Zn, As at 0.8 Å, Ca at 2.6 Å"], "other_endings": [], "bonding": "shortest distance across 2.10 Å (Zn–N, the film's atom first); contacts within 1.17 times their covalent radii and 0.7 Å of both atoms' shortest: Zn–N 5.4 per nm² at 2.10–2.23 Å, As–Cd 1.3 per nm² at 2.82 Å", "structure": {"cell_A": [[-7.066, 0.0, 0.0], [-3.533, -10.545, 0.0], [0.0, 0.0, 60.48]], "symbols": "N Cd C N N Cd C N N Cd C N N Cd C N N Cd C N N Cd C N N Cd C N N Cd C N N Cd C N N Cd C N N Cd C N N Cd C N N Cd C N N Cd C N N Cd C N N Cd C N N Cd C N N Cd C N N Cd C N N Cd C N N Cd C N N Cd C N N Cd C N N Cd C N N Cd C N N Cd C N N Cd C N N Cd C N Zn As Ca As Zn Zn As Ca As Zn Zn As Ca As Zn Zn As Ca As Zn Zn As Ca As Zn Zn As Ca As Zn Zn As Ca As Zn Zn As Ca As Zn Zn As Ca As Zn Zn As Ca As Zn Zn As Ca As Zn Zn As Ca As Zn Zn As Ca As Zn Zn As Ca As Zn Zn As Ca As Zn Zn As Ca As Zn Zn As Ca As Zn Zn As Ca As Zn Zn As Ca As Zn Zn As Ca As Zn", "substrate_atoms": 112, "positions_from_the_learned_potential_A": [[-5.3, -3.39, 7.56], [-7.06, -2.0, 7.96], [-5.3, -4.57, 7.87], [-5.3, -0.49, 8.21], [-3.53, -2.14, 10.31], [-5.3, -0.65, 10.65], [-7.07, -3.29, 10.72], [-7.06, -4.45, 11.13], [-5.3, -0.96, 13.01], [-7.07, -4.73, 13.48], [-5.3, -2.1, 13.48], [-5.3, -3.23, 13.96], [-3.53, -5.05, 15.83], [-5.3, -3.55, 16.31], [-7.07, -0.91, 16.31], [-7.07, -2.05, 16.78], [-5.3, -3.87, 18.65], [-7.07, -2.37, 19.13], [-5.3, -5.0, 19.13], [-5.3, -0.86, 19.6], [-3.51, -2.64, 21.55], [-5.29, -1.13, 21.94], [-7.09, -3.77, 21.89], [-7.09, -4.93, 22.27], [-5.3, -1.36, 24.28], [-7.07, -5.07, 24.61], [-5.31, -2.5, 24.71], [-5.32, -3.65, 25.15], [-1.76, -3.39, 7.56], [-3.53, -2.0, 7.96], [-1.76, -4.57, 7.87], [-1.76, -0.49, 8.21], [-7.07, -2.14, 10.31], [-1.77, -0.65, 10.65], [-3.53, -3.29, 10.72], [-3.53, -4.45, 11.13], [-1.77, -0.96, 13.01], [-3.53, -4.73, 13.48], [-1.77, -2.1, 13.48], [-1.77, -3.23, 13.96], [-7.07, -5.05, 15.83], [-1.77, -3.55, 16.31], [-3.53, -0.91, 16.31], [-3.53, -2.05, 16.78], [-1.77, -3.87, 18.65], [-3.53, -2.37, 19.13], [-1.77, -5.0, 19.13], [-1.77, -0.86, 19.6], [-7.09, -2.6, 21.52], [-1.77, -1.13, 21.86], [-3.51, -3.8, 21.97], [-3.53, -4.95, 22.39], [-1.67, -1.3, 25.13], [-3.53, -5.21, 24.84], [-1.74, -2.52, 24.85], [-1.81, -3.7, 24.62], [-5.3, -8.67, 7.56], [-7.06, -7.28, 7.96], [-5.3, -9.84, 7.87], [-5.3, -5.76, 8.21], [-3.53, -7.41, 10.31], [-5.3, -5.92, 10.65], [-7.07, -8.57, 10.72], [-7.06, -9.72, 11.13], [-5.3, -6.24, 13.01], [-7.07, -10.01, 13.48], [-5.3, -7.37, 13.48], [-5.3, -8.5, 13.96], [-3.53, -10.33, 15.83], [-5.3, -8.82, 16.31], [-7.07, -6.19, 16.31], [-7.07, -7.32, 16.78], [-5.3, -9.14, 18.65], [-7.07, -7.64, 19.13], [-5.3, -10.28, 19.13], [-5.3, -6.14, 19.6], [-3.52, -7.95, 21.51], [-5.29, -6.4, 21.88], [-7.03, -9.09, 22.01], [-6.99, -10.22, 22.5], [-5.36, -6.56, 24.22], [-7.01, -10.48, 24.82], [-5.36, -7.69, 24.7], [-5.33, -8.8, 25.23], [-8.83, -8.67, 7.56], [-3.53, -7.28, 7.96], [-8.83, -9.84, 7.87], [-8.83, -5.76, 8.21], [-7.07, -7.41, 10.31], [-8.83, -5.92, 10.65], [-3.53, -8.57, 10.72], [-3.53, -9.72, 11.13], [-8.83, -6.24, 13.01], [-3.53, -10.01, 13.48], [-8.83, -7.37, 13.48], [-8.83, -8.5, 13.96], [-7.07, -10.33, 15.83], [-8.83, -8.82, 16.31], [-3.53, -6.19, 16.31], [-3.53, -7.32, 16.78], [-8.83, -9.14, 18.65], [-3.53, -7.64, 19.13], [-8.83, -10.28, 19.13], [-8.83, -6.14, 19.6], [-7.08, -7.97, 21.52], [-8.84, -6.44, 21.94], [-3.56, -9.08, 21.99], [-3.59, -10.21, 22.49], [-8.77, -6.74, 24.43], [-3.54, -10.33, 24.81], [-8.76, -7.88, 24.85], [-8.77, -9.05, 25.26], [-3.93, -1.42, 52.92], [-8.62, -9.85, 52.55], [-6.27, -9.85, 50.61], [-3.9, -1.42, 48.82], [-8.59, -9.85, 48.05], [-3.92, -1.41, 46.24], [-8.61, -9.85, 45.47], [-6.26, -9.85, 43.66], [-3.9, -1.41, 41.86], [-8.59, -9.85, 41.09], [-3.92, -1.41, 39.28], [-8.61, -9.85, 38.51], [-6.26, -9.85, 36.71], [-3.9, -1.41, 34.91], [-8.59, -9.85, 34.13], [-3.92, -1.41, 32.32], [-8.61, -9.85, 31.59], [-6.26, -9.87, 29.77], [-3.94, -1.31, 27.85], [-8.61, -9.64, 27.32], [-7.46, -3.52, 52.92], [-1.55, -1.42, 52.55], [-6.27, -1.41, 50.61], [-7.44, -3.52, 48.82], [-1.53, -1.41, 48.05], [-7.45, -3.52, 46.24], [-1.55, -1.41, 45.47], [-6.26, -1.41, 43.66], [-7.43, -3.52, 41.86], [-1.53, -1.41, 41.09], [-7.45, -3.52, 39.28], [-1.55, -1.41, 38.51], [-6.26, -1.41, 36.71], [-7.43, -3.52, 34.91], [-1.53, -1.41, 34.13], [-7.45, -3.52, 32.32], [-1.55, -1.42, 31.58], [-6.24, -1.44, 29.75], [-7.44, -3.54, 28.0], [-1.55, -1.43, 27.3], [-7.46, -7.74, 52.92], [-8.62, -5.63, 52.55], [-6.27, -5.63, 50.61], [-7.44, -7.74, 48.82], [-8.59, -5.63, 48.05], [-7.45, -7.74, 46.24], [-8.61, -5.63, 45.47], [-6.26, -5.63, 43.66], [-7.43, -7.74, 41.86], [-8.59, -5.63, 41.09], [-7.45, -7.74, 39.28], [-8.61, -5.63, 38.51], [-6.26, -5.63, 36.71], [-7.43, -7.74, 34.91], [-8.59, -5.63, 34.13], [-7.45, -7.74, 32.32], [-8.62, -5.62, 31.56], [-6.2, -5.6, 29.76], [-7.38, -7.69, 28.13], [-8.57, -5.65, 27.59], [-3.93, -5.63, 52.92], [-5.08, -3.52, 52.55], [-2.73, -3.52, 50.61], [-3.9, -5.63, 48.82], [-5.06, -3.52, 48.05], [-3.92, -5.63, 46.24], [-5.08, -3.52, 45.47], [-2.72, -3.52, 43.66], [-3.9, -5.63, 41.86], [-5.06, -3.52, 41.09], [-3.92, -5.63, 39.28], [-5.08, -3.52, 38.51], [-2.72, -3.52, 36.71], [-3.9, -5.63, 34.91], [-5.06, -3.52, 34.13], [-3.92, -5.63, 32.32], [-5.07, -3.52, 31.57], [-2.76, -3.47, 29.67], [-3.91, -5.7, 27.66], [-5.11, -3.46, 27.23], [-3.93, -9.85, 52.92], [-5.08, -7.74, 52.55], [-2.73, -7.74, 50.61], [-3.9, -9.85, 48.82], [-5.06, -7.74, 48.05], [-3.92, -9.85, 46.24], [-5.08, -7.74, 45.47], [-2.72, -7.74, 43.66], [-3.9, -9.85, 41.86], [-5.06, -7.74, 41.09], [-3.92, -9.85, 39.28], [-5.08, -7.74, 38.51], [-2.72, -7.74, 36.71], [-3.9, -9.85, 34.91], [-5.06, -7.74, 34.13], [-3.92, -9.85, 32.32], [-5.08, -7.74, 31.58], [-2.74, -7.76, 29.75], [-3.86, -9.93, 28.04], [-5.11, -7.98, 27.27]], "relaxed_positions_A": [[-5.3, -3.39, 7.56], [-7.06, -2.0, 7.96], [-5.3, -4.57, 7.87], [-5.3, -0.49, 8.21], [-3.53, -2.14, 10.31], [-5.3, -0.65, 10.65], [-7.07, -3.29, 10.72], [-7.06, -4.45, 11.13], [-5.3, -0.96, 13.01], [-7.07, -4.73, 13.48], [-5.3, -2.1, 13.48], [-5.3, -3.23, 13.96], [-3.53, -5.05, 15.83], [-5.3, -3.55, 16.31], [-7.07, -0.91, 16.31], [-7.07, -2.05, 16.78], [-5.3, -3.87, 18.65], [-7.07, -2.37, 19.13], [-5.3, -5.0, 19.13], [-5.3, -0.86, 19.6], [-3.51, -2.64, 21.51], [-5.3, -1.13, 21.94], [-7.09, -3.78, 21.89], [-7.08, -4.93, 22.28], [-5.33, -1.36, 24.24], [-7.09, -5.09, 24.71], [-5.32, -2.51, 24.65], [-5.31, -3.65, 25.1], [-1.76, -3.39, 7.56], [-3.53, -2.0, 7.96], [-1.76, -4.57, 7.87], [-1.76, -0.49, 8.21], [-7.07, -2.14, 10.31], [-1.77, -0.65, 10.65], [-3.53, -3.29, 10.72], [-3.53, -4.45, 11.13], [-1.77, -0.96, 13.01], [-3.53, -4.73, 13.48], [-1.77, -2.1, 13.48], [-1.77, -3.23, 13.96], [-7.07, -5.05, 15.83], [-1.77, -3.55, 16.31], [-3.53, -0.91, 16.31], [-3.53, -2.05, 16.78], [-1.77, -3.87, 18.65], [-3.53, -2.37, 19.13], [-1.77, -5.0, 19.13], [-1.77, -0.86, 19.6], [-7.09, -2.61, 21.49], [-1.77, -1.15, 21.91], [-3.52, -3.8, 21.92], [-3.54, -4.96, 22.33], [-1.68, -1.33, 25.02], [-3.54, -5.23, 24.85], [-1.76, -2.55, 24.73], [-1.83, -3.72, 24.49], [-5.3, -8.67, 7.56], [-7.06, -7.28, 7.96], [-5.3, -9.84, 7.87], [-5.3, -5.76, 8.21], [-3.53, -7.41, 10.31], [-5.3, -5.92, 10.65], [-7.07, -8.57, 10.72], [-7.06, -9.72, 11.13], [-5.3, -6.24, 13.01], [-7.07, -10.01, 13.48], [-5.3, -7.37, 13.48], [-5.3, -8.5, 13.96], [-3.53, -10.33, 15.83], [-5.3, -8.82, 16.31], [-7.07, -6.19, 16.31], [-7.07, -7.32, 16.78], [-5.3, -9.14, 18.65], [-7.07, -7.64, 19.13], [-5.3, -10.28, 19.13], [-5.3, -6.14, 19.6], [-3.53, -7.96, 21.48], [-5.31, -6.41, 21.9], [-7.03, -9.1, 21.98], [-7.0, -10.23, 22.48], [-5.38, -6.56, 24.18], [-7.03, -10.51, 24.86], [-5.38, -7.7, 24.64], [-5.35, -8.8, 25.18], [-8.83, -8.67, 7.56], [-3.53, -7.28, 7.96], [-8.83, -9.84, 7.87], [-8.83, -5.76, 8.21], [-7.07, -7.41, 10.31], [-8.83, -5.92, 10.65], [-3.53, -8.57, 10.72], [-3.53, -9.72, 11.13], [-8.83, -6.24, 13.01], [-3.53, -10.01, 13.48], [-8.83, -7.37, 13.48], [-8.83, -8.5, 13.96], [-7.07, -10.33, 15.83], [-8.83, -8.82, 16.31], [-3.53, -6.19, 16.31], [-3.53, -7.32, 16.78], [-8.83, -9.14, 18.65], [-3.53, -7.64, 19.13], [-8.83, -10.28, 19.13], [-8.83, -6.14, 19.6], [-7.08, -7.98, 21.49], [-8.84, -6.44, 21.96], [-3.57, -9.08, 21.97], [-3.6, -10.21, 22.47], [-8.79, -6.74, 24.34], [-3.54, -10.35, 24.86], [-8.77, -7.89, 24.76], [-8.77, -9.05, 25.19], [-3.92, -1.43, 52.88], [-8.61, -9.87, 52.51], [-6.26, -9.86, 50.57], [-3.9, -1.43, 48.77], [-8.59, -9.87, 48.01], [-3.91, -1.43, 46.19], [-8.61, -9.87, 45.42], [-6.25, -9.87, 43.62], [-3.89, -1.43, 41.82], [-8.59, -9.87, 41.05], [-3.91, -1.43, 39.23], [-8.61, -9.87, 38.46], [-6.25, -9.87, 36.66], [-3.89, -1.43, 34.86], [-8.59, -9.87, 34.09], [-3.91, -1.43, 32.27], [-8.61, -9.87, 31.52], [-6.25, -9.89, 29.72], [-3.93, -1.34, 27.74], [-8.59, -9.67, 27.29], [-7.45, -3.54, 52.88], [-1.54, -1.43, 52.51], [-6.26, -1.43, 50.57], [-7.43, -3.54, 48.77], [-1.52, -1.43, 48.01], [-7.45, -3.54, 46.19], [-1.54, -1.43, 45.42], [-6.25, -1.43, 43.62], [-7.42, -3.54, 41.82], [-1.52, -1.43, 41.05], [-7.45, -3.54, 39.23], [-1.54, -1.43, 38.46], [-6.25, -1.43, 36.66], [-7.42, -3.54, 34.86], [-1.52, -1.43, 34.09], [-7.45, -3.54, 32.27], [-1.54, -1.44, 31.51], [-6.22, -1.46, 29.71], [-7.44, -3.57, 27.86], [-1.53, -1.48, 27.22], [-7.45, -7.76, 52.88], [-8.61, -5.65, 52.51], [-6.26, -5.65, 50.57], [-7.43, -7.76, 48.77], [-8.59, -5.65, 48.01], [-7.45, -7.76, 46.19], [-8.61, -5.65, 45.42], [-6.25, -5.65, 43.62], [-7.42, -7.76, 41.82], [-8.59, -5.65, 41.05], [-7.45, -7.76, 39.23], [-8.61, -5.65, 38.46], [-6.25, -5.65, 36.66], [-7.42, -7.76, 34.86], [-8.59, -5.65, 34.09], [-7.45, -7.76, 32.27], [-8.61, -5.64, 31.5], [-6.2, -5.63, 29.73], [-7.37, -7.71, 28.02], [-8.55, -5.68, 27.48], [-3.92, -5.65, 52.88], [-5.08, -3.54, 52.51], [-2.73, -3.54, 50.57], [-3.9, -5.65, 48.77], [-5.05, -3.54, 48.01], [-3.91, -5.65, 46.19], [-5.07, -3.54, 45.42], [-2.72, -3.54, 43.62], [-3.89, -5.65, 41.82], [-5.05, -3.54, 41.05], [-3.91, -5.65, 39.23], [-5.07, -3.54, 38.46], [-2.72, -3.54, 36.66], [-3.89, -5.65, 34.86], [-5.05, -3.54, 34.09], [-3.91, -5.65, 32.27], [-5.06, -3.54, 31.5], [-2.73, -3.5, 29.66], [-3.9, -5.73, 27.6], [-5.07, -3.5, 27.19], [-3.92, -9.87, 52.88], [-5.08, -7.76, 52.51], [-2.73, -7.75, 50.57], [-3.9, -9.87, 48.77], [-5.05, -7.76, 48.01], [-3.91, -9.87, 46.19], [-5.07, -7.76, 45.42], [-2.72, -7.76, 43.62], [-3.89, -9.87, 41.82], [-5.05, -7.76, 41.05], [-3.91, -9.87, 39.23], [-5.07, -7.76, 38.46], [-2.72, -7.76, 36.66], [-3.89, -9.87, 34.86], [-5.05, -7.76, 34.09], [-3.91, -9.87, 32.27], [-5.07, -7.76, 31.51], [-2.71, -7.79, 29.73], [-3.85, -9.97, 27.93], [-5.08, -7.98, 27.24]], "largest_force_eV_per_A": 0.159}, "run_times": ["structure search with the learned potential PET-MAD and D3 (212 atoms): 706 s on 16 vCPUs (AMD EPYC).", "r²SCAN+rVV10 potentials and edges of a bulk crystal in our DFT code, 2 runs (4 to 5 atoms): 4 to 8 s each on 16 vCPUs (AMD EPYC, Intel Xeon).", "HSE06 band edges of a bulk crystal in our DFT code, 2 runs (4 to 5 atoms): 6 to 12 s each on 16 vCPUs (AMD EPYC, Intel Xeon).", "r²SCAN+rVV10 relaxation of a slab in our DFT code, 3 runs (100 to 212 atoms): 176 to 2,190 s each on 16 vCPUs (Intel Xeon).", "r²SCAN+rVV10 single point of a slab in our DFT code, 3 runs (100 to 212 atoms): 60 to 380 s each on 16 vCPUs (Intel Xeon)."]}